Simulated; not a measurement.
{"reaction": "SiBr4 + (CH3)2NNH2 → SiBr3NHN(CH3)2 + HBr", "what": "Protolysis in the gas: the CH3N(CH3)NH of (CH3)2NNH2 takes the place of Br on Si, and that leaves with its H.", "about": "One reaction of two uncharged molecules in the gas. The first is a precursor for atomic layer or chemical vapour deposition, a fragment of one or the product of its earlier exchanges, and the other a co-reactant, etchant, by-product or radical that it may meet. Such reactions run where doses overlap, and are only analogues of those on a surface. The reaction was listed by rule, so the same pair may react faster in another way, and its molecules may never have been made. Each is taken as a monomer, though some, such as BH3 and many of Al's, dimerise. Formulas show which atoms are joined, and no multiple bonds.", "method": {"program": "PySCF 2.15.1, in Gaussian basis sets with density fitting. Elements beyond Kr have scalar-relativistic core potentials, and lighter ones no relativity.", "search": "The learned potential OrbMol-v2 searched each molecule's shapes, conformers and spins. It sought the path from random guesses with the bonds half made, and by drawing the free molecules together, and followed each saddle down on both sides. Isomers of one complex are taken to interconvert freely.", "structures": "The lowest few forms of each molecule and the lowest path's saddles were relaxed in ωB97X-D3(BJ), in def2-TZVP with def2-SVP on C and H. So were that path's intermediates, and the reactants' complex and the deepest one where the potential binds them by over 34 kJ/mol, in one whole spin. That functional also gave the harmonic vibrations (by finite differences), the dipoles, the Mayer bond orders and the Hirshfeld charges, whose free atoms are spherical, spin-restricted Hartree–Fock ones.", "energies": "Single points on those structures in def2-TZVPD, with no counterpoise correction. ωB97M-V is the main method, and each molecule has the spin that is lowest in it. Open shells are unrestricted, and so is a singlet saddle, pair's complex or molecule with a partly filled d shell, where ωB97X-D3(BJ) finds that lower. Those states were tested for stability only in that functional, from which the others start. The d⁰ molecules of Cr, Ru and Os were tested too, unless a doubt says otherwise, but are taken as open shells only where all four functionals prefer that by 8 kJ/mol or more, since exact exchange favours it. Other singlet molecules are restricted and untested. r²SCAN has no exact exchange, and usually puts barriers too low. Spin–orbit coupling is left out, but for the levels of free O, OH and halogen atoms, which are from separate first-order PBE0 runs in our DFT code.", "CCSD(T)": "On restricted Hartree–Fock orbitals with a frozen core, in def2-TZVPP, plus MP2's change on going to def2-QZVPP. It isn't extrapolated to a complete basis. Transition metals' outer s and p shells, and the d shells of Ga to Br and In to I, are correlated in these valence bases with no counterpoise correction, which overbinds their saddles and complexes (by up to 26 kJ/mol, or 39%, in a few tests in MP2).", "thermal_terms": "Ideal gases at 1 bar, of rigid rotors with unscaled harmonic vibrations, each in one conformer. The entropy of modes under about 100 cm⁻¹ is damped by Grimme's formula. All the methods share these terms.", "rates": "Transition-state theory from the free reactants over each saddle, with Eckart's tunnelling. That is in series with their meeting, as hard spheres 5 Å across, and with the products' parting, by detailed balance with such a meeting (or for a single product, with its falling apart at kT/h). They're forward rates, in the limit of high pressure, with any complex in a steady state. An error of 10 kJ/mol changes one eightfold at 300 °C. The shared entropies' error can be tenfold too, and isn't in the spread."}, "known_errors": ["Against measurements on small molecules, ωB97M-V missed three of our five marks. Its reaction enthalpies are off by 7 kJ/mol on average (8%) in 27 cases with no transition metal, which passed, and by 20 (24%) in 14 with one, which missed. Its 16 rates of abstraction are off threefold on average, which passed. Its 12 other rates are off twentyfold, and their changes between like cases by 106%, which missed. The worst are its only two of transition metals: Ti(NMe2)4 with NH3 is ten million times too slow, for no known reason, and Fe(CO)4 with H2, which changes spin, 20,000 times too fast. Its 20 activation energies are off by 7 kJ/mol (42%), which missed. In that order CCSD(T), which lacks that Ti case, is off by 6%, 16%, elevenfold, eightfold and 21%. Four more cases have no calculated rate. Nearly all the rates are of silanes and germanes, and none is of Mo, W, Ru, Rh or Ir, nor of an exchange between centres, a silylation, an addition to an oxo or a transfer of O.", "In 47 random cases with a rate, most of them small, a separate search from other random starts gave one over ten times higher in 1 (2%), by 300,000 times, and over ten times lower in 2.", "DFT refines only the potential's lowest saddle for a stage, unless that fails. "], "molecules": {"SiBr4": {"spin": "singlet", "reacting_bonds": ["Si–Br 2.18 Å, order 1.26"], "charges_e": ["Si +0.25"], "dipole_D": 0.01, "symmetry_number": 12}, "(CH3)2NNH2": {"spin": "singlet", "reacting_bonds": ["H–N 1.01 Å, order 0.99"], "dipole_D": 1.7, "symmetry_number": 1}, "SiBr3NHN(CH3)2": {"spin": "singlet", "reacting_bonds": ["Si–N 1.68 Å, order 1.28; summed over that group's 2 donor atoms, 1.33"], "charges_e": ["Si +0.32"], "dipole_D": 3.38, "symmetry_number": 1}, "HBr": {"spin": "singlet", "reacting_bonds": ["H–Br 1.42 Å, order 0.99"], "dipole_D": 0.95, "symmetry_number": 1}}, "reaction_enthalpy_at_298_K_kJ_mol": {"ωB97M-V": -2.0, "PW6B95-D3(BJ)": 3.5, "PBE0-D3(BJ)": 3.7, "r²SCAN-D4": 1.7, "CCSD(T)": -2.7, "range": "6.4 kJ/mol, of values near zero", "signs": "differ"}, "of_which_zero_point_kJ_mol": -13.5, "reaction_entropy_at_298_K_J_mol_K": -13.9, "ωB97M-V_reaction_free_energy_at_1_bar_kJ_mol": {"100 °C": 3.8, "200 °C": 5.9, "300 °C": 7.9, "400 °C": 9.9}, "paths": [{"whole_spin": "singlet", "tries": 160, "path": "The lowest found. A lower one may exist.", "stages": [{"saddle_between": "the reactants' complex and the products' complex, by descents in DFT", "imaginary_mode_cm-1": "123i", "enthalpy_over_the_free_reactants_at_298_K_kJ_mol": {"ωB97M-V": 47.3, "PW6B95-D3(BJ)": 50.6, "PBE0-D3(BJ)": 44.1, "r²SCAN-D4": 46.8, "range": "6.5 kJ/mol, 14% of their mean size", "signs": "agree"}, "of_which_zero_point_kJ_mol": 3.9, "entropy_at_298_K_J_mol_K": -176.5, "parting": ["Si–Br 3.06 Å, order 0.32", "H–N 1.07 Å, order 0.76"], "forming": ["Si–N 1.85 Å, order 0.90; summed over that group's 2 donor atoms, 0.94", "H–Br 2.02 Å, order 0.31"], "charge_on_the_first_reactants_atoms_e": -0.34, "structure_Å": "Br 0.00 0.00 0.00; Si -2.22 -0.07 0.13; Br -2.68 -2.16 0.43; Br -2.84 0.95 -1.68; Br -5.17 0.33 0.88; C -2.82 -0.10 3.72; H -3.54 -0.75 3.20; H -2.32 -0.68 4.51; H -3.36 0.75 4.17; N -1.78 0.34 2.78; C -0.81 1.24 3.37; H -0.32 0.71 4.21; H -1.27 2.17 3.76; H -0.03 1.49 2.64; N -2.41 0.98 1.64; H -3.48 1.04 1.73; H -2.03 1.91 1.48"}]}], "rates": {"°C": [100, 200, 300, 400], "log10_rate_constant_cm3_per_molecule_and_s": {"ωB97M-V": [-22.4, -20.9, -19.9, -19.2], "PW6B95-D3(BJ)": [-22.8, -21.3, -20.2, -19.5], "PBE0-D3(BJ)": [-21.9, -20.5, -19.6, -19.0], "r²SCAN-D4": [-22.3, -20.8, -19.9, -19.2], "range": [0.9, 0.8, 0.6, 0.5]}, "ωB97M-V_log10_chance_per_collision": [-12.9, -11.4, -10.5, -9.9], "ωB97M-V_limited_at_300_°C_by": "a saddle", "ωB97M-V_tunnelling_factor_at_the_highest_saddle": [1.0, 1.0, 1.0, 1.0]}, "doubts": ["Some of these results are doubtful; see the notes after them."], "notes_on_the_results": {"doubts": ["On the potential the singlet saddle's descent towards the reactants stops in a strained form, about 21 kJ/mol over them. The way between the two wasn't sought, so the barrier may be higher."]}, "run_times": ["search over shapes, conformers and spins, with the learned potential OrbMol-v2, 4 runs (2 to 15 atoms): 14 to 24 s each on 4 vCPUs (AMD EPYC, Intel Xeon).", "ωB97X-D3(BJ) relaxations and vibrations, and single points in four functionals, in PySCF (5 atoms): 312 s on 8 vCPUs (AMD EPYC).", "ωB97X-D3(BJ) relaxations and vibrations, and single points in four functionals, in PySCF, 2 runs (2 to 12 atoms): 10 to 291 s each on 4 vCPUs (AMD EPYC).", "ωB97X-D3(BJ) relaxations and vibrations, and single points in four functionals, in PySCF (15 atoms): 968 s on 16 vCPUs (AMD EPYC).", "search for a reaction's path, with the learned potential OrbMol-v2, 2 runs (17 atoms): 440 to 449 s each on 16 vCPUs (AMD EPYC).", "ωB97X-D3(BJ) saddle search and vibrations, and single points in four functionals, in PySCF (17 atoms): 5,801 s on 16 vCPUs (AMD EPYC).", "CCSD(T) in a triple-zeta basis, and MP2 in that and a quadruple-zeta one, in PySCF (5 atoms): 351 s on 16 vCPUs (AMD EPYC).", "CCSD(T) in a triple-zeta basis, and MP2 in that and a quadruple-zeta one, in PySCF (12 atoms): 357 s on 8 vCPUs (AMD EPYC).", "CCSD(T) in a triple-zeta basis, and MP2 in that and a quadruple-zeta one, in PySCF (15 atoms): 5,036 s on 32 vCPUs (AMD EPYC).", "CCSD(T) in a triple-zeta basis, and MP2 in that and a quadruple-zeta one, in PySCF (2 atoms): 6 s on 4 vCPUs (AMD EPYC)."]}